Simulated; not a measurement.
{"reaction": "Co(EtCp)2 + OH → Co(cyclo[C(CH2CH2)CHCHCHCH])(EtCp) + H2O", "what": "Abstraction in the gas: OH takes H from C.", "abbreviations": {"EtCp": "ethylcyclopentadienyl, C7H9"}, "about": "One reaction of two uncharged molecules in the gas. The first is a precursor for atomic layer or chemical vapour deposition, a fragment of one or the product of its earlier exchanges, and the other a co-reactant, etchant, by-product or radical that it may meet. Such reactions run where doses overlap, and are only analogues of those on a surface. The reaction was listed by rule, so the same pair may react faster in another way, and its molecules may never have been made. Each is taken as a monomer, though some, such as BH3 and many of Al's, dimerise. Formulas show which atoms are joined, and no multiple bonds.", "method": {"program": "PySCF 2.15.1, in Gaussian basis sets with density fitting. Elements beyond Kr have scalar-relativistic core potentials, and lighter ones no relativity.", "search": "The learned potential OrbMol-v2 searched each molecule's shapes, conformers and spins. It sought the path from random guesses with the bonds half made, and by drawing the free molecules together, and followed each saddle down on both sides. Isomers of one complex are taken to interconvert freely.", "structures": "The lowest few forms of each molecule and the lowest path's saddles were relaxed in ωB97X-D3(BJ), in def2-TZVP with def2-SVP on C and H. So were that path's intermediates, and the reactants' complex and the deepest one where the potential binds them by over 34 kJ/mol, in one whole spin. That functional also gave the harmonic vibrations (by finite differences), the dipoles, the Mayer bond orders and the Hirshfeld charges, whose free atoms are spherical, spin-restricted Hartree–Fock ones.", "energies": "Single points on those structures in def2-TZVPD, with no counterpoise correction. ωB97M-V is the main method, and each molecule has the spin that is lowest in it. Open shells are unrestricted, and so is a singlet saddle, pair's complex or molecule with a partly filled d shell, where ωB97X-D3(BJ) finds that lower. Those states were tested for stability only in that functional, from which the others start. The d⁰ molecules of Cr, Ru and Os were tested too, unless a doubt says otherwise, but are taken as open shells only where all four functionals prefer that by 8 kJ/mol or more, since exact exchange favours it. Other singlet molecules are restricted and untested. r²SCAN has no exact exchange, and usually puts barriers too low. Spin–orbit coupling is left out, but for the levels of free O, OH and halogen atoms, which are from separate first-order PBE0 runs in our DFT code.", "thermal_terms": "Ideal gases at 1 bar, of rigid rotors with unscaled harmonic vibrations, each in one conformer. The entropy of modes under about 100 cm⁻¹ is damped by Grimme's formula. All the methods share these terms.", "rates": "Transition-state theory from the free reactants over each saddle, with Eckart's tunnelling. That is in series with their meeting, as hard spheres 5 Å across, and with the products' parting, by detailed balance with such a meeting (or for a single product, with its falling apart at kT/h). They're forward rates, in the limit of high pressure, with any complex in a steady state. An error of 10 kJ/mol changes one eightfold at 300 °C. The shared entropies' error can be tenfold too, and isn't in the spread."}, "known_errors": ["Against measurements on small molecules, ωB97M-V missed three of our five marks. Its reaction enthalpies are off by 7 kJ/mol on average (8%) in 27 cases with no transition metal, which passed, and by 20 (24%) in 14 with one, which missed. Its 16 rates of abstraction are off threefold on average, which passed. Its 12 other rates are off twentyfold, and their changes between like cases by 106%, which missed. The worst are its only two of transition metals: Ti(NMe2)4 with NH3 is ten million times too slow, for no known reason, and Fe(CO)4 with H2, which changes spin, 20,000 times too fast. Its 20 activation energies are off by 7 kJ/mol (42%), which missed. In that order CCSD(T), which lacks that Ti case, is off by 6%, 16%, elevenfold, eightfold and 21%. Four more cases have no calculated rate. Nearly all the rates are of silanes and germanes, and none is of Mo, W, Ru, Rh or Ir, nor of an exchange between centres, a silylation, an addition to an oxo or a transfer of O.", "In 47 random cases with a rate, most of them small, a separate search from other random starts gave one over ten times higher in 1 (2%), by 300,000 times, and over ten times lower in 2.", "DFT refines only the potential's lowest saddle for a stage, unless that fails. "], "molecules": {"Co(EtCp)2": {"spin": "doublet", "other_spins_over_it_kJ_mol": {"quartet": {"ωB97M-V": 13.8, "PW6B95-D3(BJ)": 22.4, "PBE0-D3(BJ)": 17.1, "r²SCAN-D4": 60.4}}, "reacting_bonds": ["C–H 1.10 Å, order 0.97"], "charges_e": ["Co +0.11", "C -0.12"], "dipole_D": 0.55, "symmetry_number": 2}, "OH": {"spin": "doublet", "dipole_D": 1.75, "symmetry_number": 1}, "Co(cyclo[C(CH2CH2)CHCHCHCH])(EtCp)": {"spin": "triplet", "other_spins_over_it_kJ_mol": {"singlet": {"ωB97M-V": 8.6, "PW6B95-D3(BJ)": 11.5, "PBE0-D3(BJ)": 16.5, "r²SCAN-D4": -1.0}}, "charges_e": ["Co +0.11"], "dipole_D": 0.53, "symmetry_number": 1}, "H2O": {"spin": "singlet", "reacting_bonds": ["O–H 0.96 Å, order 1.00"], "dipole_D": 2.05, "symmetry_number": 2}}, "reaction_enthalpy_at_298_K_kJ_mol": {"ωB97M-V": -67.9, "PW6B95-D3(BJ)": -67.5, "PBE0-D3(BJ)": -70.8, "r²SCAN-D4": -77.8, "range": "10.3 kJ/mol, 15% of their mean size", "signs": "agree"}, "of_which_zero_point_kJ_mol": -6.7, "reaction_entropy_at_298_K_J_mol_K": 18.2, "ωB97M-V_reaction_free_energy_at_1_bar_kJ_mol": {"100 °C": -74.8, "200 °C": -76.8, "300 °C": -78.9, "400 °C": -81.2}, "paths": [{"whole_spin": "triplet", "tries": 224, "path": "The lowest found. A lower one may exist.", "stages": [{"saddle_between": "the reactants' complex and the products' complex, by descents in DFT", "imaginary_mode_cm-1": "987i", "enthalpy_over_the_free_reactants_at_298_K_kJ_mol": {"ωB97M-V": -4.5, "PW6B95-D3(BJ)": -12.4, "PBE0-D3(BJ)": -20.0, "r²SCAN-D4": -32.1, "range": "27.6 kJ/mol, 160% of their mean size", "signs": "agree"}, "of_which_zero_point_kJ_mol": -6.5, "entropy_at_298_K_J_mol_K": -133.1, "parting": ["C–H 1.22 Å, order 0.69"], "forming": ["O–H 1.32 Å, order 0.38"], "charge_on_the_first_reactants_atoms_e": 0.12, "spin_on_them": 1.38, "structure_Å": "Co 0.00 0.00 0.00; C 3.01 2.32 -0.48; H 3.41 3.34 -0.45; H 3.84 1.65 -0.77; H 2.24 2.26 -1.26; C 2.44 1.91 0.88; H 1.70 2.65 1.21; H 3.24 1.94 1.64; C 1.81 0.55 0.91; C 0.88 0.08 1.91; H 0.50 0.68 2.74; C 0.55 -1.26 1.63; H -0.15 -1.88 2.18; C 1.23 -1.62 0.42; H 1.15 -2.58 -0.09; C 2.07 -0.53 0.03; H 2.71 -0.51 -0.85; C -1.94 4.03 -0.67; H -1.75 5.10 -0.48; H -2.94 3.74 -0.31; H -2.02 3.96 -1.88; C -0.83 3.11 -0.19; H -0.76 3.17 0.91; H 0.14 3.45 -0.59; C -1.06 1.68 -0.60; C -0.56 1.04 -1.78; H 0.16 1.48 -2.48; C -1.05 -0.28 -1.80; H -0.80 -1.05 -2.53; C -1.95 -0.45 -0.69; H -2.49 -1.36 -0.44; C -1.99 0.77 0.02; H -2.55 0.97 0.93; O -2.06 3.63 -3.16; H -2.01 2.66 -3.03"}]}], "rates": {"°C": [100, 200, 300, 400], "log10_rate_constant_cm3_per_molecule_and_s": {"ωB97M-V": [-12.8, -12.8, -12.8, -12.8], "PW6B95-D3(BJ)": [-11.7, -12.0, -12.1, -12.2], "PBE0-D3(BJ)": [-10.7, -11.1, -11.4, -11.6], "r²SCAN-D4": [-9.4, -9.9, -10.3, -10.7], "range": [3.4, 2.9, 2.5, 2.1]}, "ωB97M-V_log10_chance_per_collision": [-3.6, -3.6, -3.6, -3.7], "ωB97M-V_limited_at_300_°C_by": "a saddle", "ωB97M-V_tunnelling_factor_at_the_highest_saddle": [1.0, 1.0, 1.0, 1.0]}, "doubts": ["Some of these results are doubtful; see the notes after them."], "notes_on_the_results": {"doubts": ["In ωB97X-D3(BJ) Co(cyclo[C(CH2CH2)CHCHCHCH])(EtCp) has a singlet form at least 39 kJ/mol lower, in which a new C–C bond has formed, so it may not last."]}, "run_times": ["search over shapes, conformers and spins, with the learned potential OrbMol-v2, 2 runs (32 to 33 atoms): 373 to 531 s each on 16 vCPUs (AMD EPYC, Intel Xeon).", "ωB97X-D3(BJ) relaxations and vibrations, and single points in four functionals, in PySCF, 2 runs (32 to 33 atoms): 17,085 to 18,041 s each on 16 vCPUs (AMD EPYC).", "search over shapes, conformers and spins, with the learned potential OrbMol-v2, 2 runs (2 to 3 atoms): 9 to 13 s each on 4 vCPUs (Intel Xeon).", "ωB97X-D3(BJ) relaxations and vibrations, and single points in four functionals, in PySCF, 2 runs (2 to 3 atoms): 7 to 18 s each on 4 vCPUs (AMD EPYC).", "search for a reaction's path, with the learned potential OrbMol-v2, 2 runs (35 atoms): 1,918 to 2,088 s each on 16 vCPUs (AMD EPYC, Intel Xeon).", "ωB97X-D3(BJ) saddle search and vibrations, and single points in four functionals, in PySCF (35 atoms): 21,797 s on 16 vCPUs (Intel Xeon)."]}